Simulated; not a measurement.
{"material": "I4/mcm Ta₂B(211) on Cmce P(010)", "family": "metals on semiconductors and insulators", "design": {"substrate": "P", "film": "Ta2B", "fit": 1}, "method": "One abrupt interface between two stoichiometric slabs in vacuum, at 0 K, with the film strained to the substrate. Indices are on the axes of each space group's standard setting. Each crystal was relaxed beforehand in r²SCAN+rVV10 in VASP. The learned potential PET-MAD ranked its faces and endings, and with D3 chose the arrangement, and but for magnetic metals and some other magnets set the film's thinning and inner displacements and each slab's far face, which DFT holds as they are. r²SCAN+rVV10 in our DFT code (PAW, 480 eV, dipole correction) relaxed up to 6 Å on each side of the interface, and the same atoms of each slab alone, for up to three pairs of endings. The values are those of the pair with the highest work of separation less the cost of its two cuts, which is the potential's less what the bare slabs gain in DFT. Band edges are those of the unstrained bulk crystals in HSE06, plus any spin–orbit shift from r²SCAN in VASP, lined up by the atoms' potentials in each slab's middle, and followed to the interface along any field there.", "check_against_measurements": {"summary": "The barriers were compared with published measurements on 249 pairs, whatever face was measured and with a pair's two barriers related by its measured gap, and were 0.45 eV off for electrons and 0.53 for holes (root mean square), with the largest misses on wide gaps. Their differences between two substrates under one metal beat predicting none, though for electrons only narrowly without the gaps of over 5 eV, but those between two metals on one substrate didn't: they were 0.44 eV off against 0.38, though 70% of those measured at 0.2 eV or more had the right sign. The works were compared with those of 62 pairs, mostly from liquid drops on ceramics or glass and then raised by 28% (the median by which the solid metals' calculated surface energies exceed their liquids' measured surface tensions), and were 0.76 J/m² too high on average, most of all on nitrides, SiC and diamond, and their differences were worse than predicting none (1.04 against 0.54 J/m²). The dipole is unchecked. Where two metals' barriers were calculated to differ by 0.65 eV or more, the measured difference was typically a third of that, so a ranking of metals is the calculation's, and may not hold in real contacts. The 25 electron barriers that were calculated at 0.6 eV or less, with 1.5 eV or more for holes, were 0.5 eV too low on average. About a fifth of the library was added after this comparison: most of its magnets, ordered alloys and semimetals, every crystal of over 24 atoms, and those with Pr, Nd or a noble gas. Eleven electron barriers with those metals, seven of them Cr's, were then 0.77 eV off, or 0.43 without Cr on BN, which was 2.2 eV too low. Three more were stopped unfinished.", "properties": {"electron barrier": {"bar": "missed, with an error in a change of substrate of 0.63 eV, against a bar of 0.40 and 1.31 for predicting no change", "least_change_taken_as_resolved": "0.65 eV"}, "hole barrier": {"bar": "missed, with an error in a change of substrate of 0.80 eV, against a bar of 0.40 and 1.71 for predicting no change", "least_change_taken_as_resolved": "0.8 eV"}}, "failed": {"a barrier's change between two metals on one substrate": "an error of 0.44 eV, against a bar of 0.40 and 0.38 for predicting no change", "work of separation": "an error in a change of 1.04 J/m², against a bar of 0.45 and 0.54 for predicting no change"}}, "known_limit": "Against measurements of liquid metals on crystals with a gap, this method's works of separation did worse than predicting no change. They are those of ideal, clean faces, and can be many times the measured ones, above all on diamond, SiC and nitrides. Our DFT code often warns that a k-mesh, which is shifted off Γ, lacks the crystal's symmetry. For 107 bulk crystals with that warning, the HSE06 gaps were within 0.1 eV of VASP's. Its effect on the slabs is untested.", "warnings": ["Nothing tests how far the two crystals would react in time, or whether this interface could be grown. Other faces, endings or oxygen contents can give very different values."], "caution": "Some of these results are doubtful; see the notes after them.", "substrate": {"formula": "P", "space_group": "Cmce", "lattice_lengths_A": [3.287, 10.659, 4.484], "face": "(010)", "cells_in_the_ending": 1, "outer_planes_before_relaxing": "P₂, P₂ at 2.1 Å", "hse06_gap_eV": 0.39, "r2scan_rvv10_gap_without_spin_orbit_coupling_eV": 0.01, "spin_orbit_coupling_included": false, "bare_ionisation_energy_eV": 4.66, "bare_electron_affinity_eV": 4.27}, "film": {"formula": "Ta2B", "space_group": "I4/mcm", "lattice_lengths_A": [5.768, 5.768, 4.861], "face": "(211)", "cells_in_the_ending": 1, "outer_planes_before_relaxing": "TaB, Ta₂ at 0.6 Å, TaB at 1.0 Å, TaB at 2.4 Å", "on_the_relaxed_bare_face": "each element's outermost atom lies at a depth of 0.0 Å for B and 0.1 Å for Ta", "note": "The lattice lengths are the unstrained crystal's, and the bare levels the strained film's.", "bare_work_function_eV": 4.55}, "fit": "3 cells of Ta₂B(211) on 7 of P(010), with [1-31] along [10-2], in 103.2 Å² and 248 atoms; the film is strained by +1.2% and −4.2% in the plane and +1.0% along its normal", "values": {"electron_barrier_eV": 0.36, "hole_barrier_eV": 0.04, "work_of_separation_J_per_m2": 2.67, "shortest_distance_across_A": 1.92, "interface_dipole_eV": -0.08}, "standard_errors": {"electron_barrier_eV": 0.2, "hole_barrier_eV": 0.2, "interface_dipole_eV": 0.2}, "definitions": {"electron_barrier_eV": "The substrate's conduction edge less the Fermi level.", "hole_barrier_eV": "The Fermi level less the substrate's valence edge.", "work_of_separation_J_per_m2": "The energy to part the interface into two relaxed slabs, with the film still strained.", "shortest_distance_across_A": "The shortest distance between an atom of the substrate and one of the film.", "interface_dipole_eV": "How far joining raises the film's levels against the substrate's, from where a common vacuum level puts them.", "standard_errors": "Rough allowances for tied endings, a field in a slab, charge in r²SCAN's bands or a semimetal's gap on the k-mesh. They aren't statistical, and leave out the method's own error."}, "search": ["the learned potential PET-MAD, with D3's dispersion, relaxed 32 placings, and has a work of separation of 2.79 J/m² for this one", "P ends, before relaxing and in one cell of its face, in P₂, P₂ at 2.1 Å", "Ta₂B ends, before relaxing and in one cell of its face, in TaB, Ta₂ at 0.6 Å, TaB at 1.0 Å, TaB at 2.4 Å"], "other_endings": [], "bonding": "shortest distance across 1.92 Å (B–P, the film's atom first); contacts within 1.17 times their covalent radii and 0.7 Å of both atoms' shortest: B–P 2.9 per nm² at 1.92–2.20 Å, Ta–P 27.1 per nm² at 2.41–3.14 Å", "structure": {"cell_A": [[3.287, 8.967, 0.0], [-9.861, 4.484, 0.0], [0.0, 0.0, 50.4]], "symbols": "P P P P P P P P P P P P P P P P P P P P P P P P P P P P P P P P P P P P P P P P P P P P P P P P P P P P P P P P P P P P P P P P P P P P P P P P P P P P P P P P P P P P P P P P P P P P P P P P P P P P P P P P P P P P P P P P P P P P P P P P P P P P P P P P P P P P P P P P P P P P B Ta Ta Ta Ta B B Ta Ta Ta Ta B B Ta Ta Ta Ta B B Ta Ta Ta Ta B B Ta Ta Ta Ta B B Ta Ta Ta Ta B B Ta Ta Ta Ta B B Ta Ta Ta Ta B B Ta Ta Ta Ta B B Ta Ta Ta Ta B B Ta Ta Ta Ta B B Ta Ta Ta Ta B B Ta Ta Ta Ta B B Ta Ta Ta Ta B B Ta Ta Ta Ta B B Ta Ta Ta Ta B B Ta Ta Ta Ta B B Ta Ta Ta Ta B", "substrate_atoms": 140, "positions_from_the_learned_potential_A": [[-4.94, 6.38, 6.54], [-6.58, 4.92, 6.54], [-4.94, 7.16, 8.63], [-6.58, 8.62, 8.63], [-6.57, 6.34, 11.85], [-4.93, 4.87, 11.85], [-6.57, 7.11, 13.96], [-4.93, 8.58, 13.96], [-4.93, 6.34, 17.18], [-6.57, 4.87, 17.18], [-4.93, 7.11, 19.29], [-6.57, 8.58, 19.29], [-6.57, 6.34, 22.51], [-4.93, 4.87, 22.51], [-6.57, 7.11, 24.62], [-4.93, 8.58, 24.62], [-4.88, 6.5, 27.89], [-6.57, 5.12, 28.05], [-4.92, 7.5, 29.96], [-6.66, 8.84, 29.85], [-4.94, 10.86, 6.54], [-6.58, 9.4, 6.54], [-4.94, 11.64, 8.63], [-6.58, 13.1, 8.63], [-6.57, 10.82, 11.85], [-4.93, 9.35, 11.85], [-6.57, 11.6, 13.96], [-8.22, 4.1, 13.96], [-4.93, 10.82, 17.18], [-6.57, 9.35, 17.18], [-4.93, 11.6, 19.29], [-6.57, 13.06, 19.29], [-6.57, 10.82, 22.51], [-4.93, 9.35, 22.51], [-6.57, 11.6, 24.62], [-8.22, 4.1, 24.62], [-4.95, 10.79, 27.6], [-6.72, 9.49, 27.66], [-4.76, 11.44, 29.73], [-9.35, 4.28, 29.88], [-1.65, 6.38, 6.54], [-3.3, 4.92, 6.54], [-1.65, 7.16, 8.63], [-3.3, 8.62, 8.63], [-3.29, 6.34, 11.85], [-1.64, 4.87, 11.85], [-3.29, 7.11, 13.96], [-1.64, 8.58, 13.96], [-1.64, 6.34, 17.18], [-3.29, 4.87, 17.18], [-1.64, 7.11, 19.29], [-3.29, 8.58, 19.29], [-3.29, 6.34, 22.51], [-1.64, 4.87, 22.51], [-3.29, 7.11, 24.62], [-1.64, 8.58, 24.62], [-1.63, 6.47, 27.9], [-3.26, 5.03, 28.29], [-0.99, 6.94, 30.02], [-3.3, 8.87, 29.96], [-1.65, 10.86, 6.54], [-3.3, 9.4, 6.54], [-4.94, 2.67, 8.63], [-6.58, 4.14, 8.63], [-3.29, 10.82, 11.85], [-1.64, 9.35, 11.85], [-3.29, 11.6, 13.96], [-4.93, 4.1, 13.96], [-1.64, 10.82, 17.18], [-3.29, 9.35, 17.18], [-4.93, 2.63, 19.29], [-6.57, 4.1, 19.29], [-3.29, 10.82, 22.51], [-1.64, 9.35, 22.51], [-3.29, 11.6, 24.62], [-4.93, 4.1, 24.62], [-1.76, 10.95, 27.88], [-3.26, 9.35, 27.68], [-5.84, 2.71, 29.84], [-6.72, 5.22, 30.32], [-8.23, 6.38, 6.54], [-0.01, 0.44, 6.54], [-8.23, 7.16, 8.63], [-0.01, 4.14, 8.63], [0.0, 1.85, 11.85], [-8.22, 4.87, 11.85], [0.0, 2.63, 13.96], [-8.22, 8.58, 13.96], [-8.22, 6.34, 17.18], [-0.0, 0.39, 17.18], [-8.22, 7.11, 19.29], [0.0, 4.1, 19.29], [0.0, 1.85, 22.51], [-8.22, 4.87, 22.51], [0.0, 2.63, 24.62], [-8.22, 8.58, 24.62], [-8.22, 6.47, 27.5], [0.15, 0.44, 27.59], [-8.17, 7.2, 29.96], [-0.0, 4.17, 29.76], [1.64, 6.38, 6.54], [-0.01, 4.92, 6.54], [1.64, 7.16, 8.63], [-0.01, 8.62, 8.63], [0.0, 6.34, 11.85], [1.64, 4.87, 11.85], [0.0, 7.11, 13.96], [1.64, 8.58, 13.96], [1.64, 6.34, 17.18], [0.0, 4.87, 17.18], [1.64, 7.11, 19.29], [-0.0, 8.58, 19.29], [0.0, 6.34, 22.51], [1.64, 4.87, 22.51], [0.0, 7.11, 24.62], [1.64, 8.58, 24.62], [1.58, 6.5, 27.77], [-0.02, 4.97, 27.67], [1.94, 7.51, 29.95], [0.18, 8.77, 30.1], [-1.65, 1.89, 6.54], [-0.01, 9.4, 6.54], [-1.65, 2.67, 8.63], [-3.3, 4.14, 8.63], [-3.29, 1.85, 11.85], [1.64, 9.35, 11.85], [-3.29, 2.63, 13.96], [-1.64, 4.1, 13.96], [-1.64, 1.85, 17.18], [-0.0, 9.35, 17.18], [-1.64, 2.63, 19.29], [-3.29, 4.1, 19.29], [-3.29, 1.85, 22.51], [1.64, 9.35, 22.51], [-3.29, 2.63, 24.62], [-1.64, 4.1, 24.62], [-1.58, 1.84, 27.83], [-0.06, 9.51, 27.95], [-1.29, 2.4, 29.94], [-3.17, 4.79, 30.5], [-5.38, 4.0, 43.86], [-8.63, 6.82, 43.81], [-7.72, 3.76, 43.7], [-2.61, 10.66, 43.53], [-6.05, 6.28, 43.25], [-5.09, 10.52, 43.18], [-7.5, 7.43, 41.74], [-5.42, 4.17, 41.57], [-1.14, 10.22, 41.32], [-8.15, 5.1, 41.31], [-3.92, 11.19, 40.96], [-6.17, 6.41, 40.83], [-4.32, 4.92, 39.48], [-7.64, 7.55, 39.34], [-6.73, 4.62, 38.99], [-4.88, 2.62, 39.0], [-5.07, 7.18, 38.61], [-3.9, 11.2, 38.42], [-2.28, 9.92, 37.28], [-4.39, 4.97, 37.08], [-4.59, 9.57, 36.7], [-7.18, 6.02, 36.69], [-6.22, 3.12, 36.33], [-5.2, 7.26, 36.25], [-7.7, 4.25, 34.83], [-2.27, 9.95, 34.73], [-5.72, 5.56, 34.42], [-5.03, 10.94, 34.34], [-8.46, 6.5, 34.12], [-6.36, 3.25, 33.91], [-1.15, 10.63, 32.57], [-7.86, 4.39, 32.41], [-3.57, 10.48, 31.9], [-6.11, 6.92, 32.06], [-5.19, 3.91, 31.83], [-8.6, 6.74, 31.85], [-6.48, 11.48, 43.86], [0.13, 9.81, 43.81], [1.05, 6.75, 43.7], [-6.99, 9.17, 43.53], [-0.58, 0.3, 43.25], [0.39, 4.55, 43.18], [-2.02, 1.45, 41.74], [-6.52, 11.64, 41.57], [-5.53, 8.72, 41.32], [0.62, 8.09, 41.31], [1.56, 5.21, 40.96], [-0.69, 0.44, 40.83], [-5.42, 12.39, 39.48], [-2.16, 1.57, 39.34], [2.04, 7.61, 38.99], [-5.98, 10.09, 39.0], [0.41, 1.2, 38.61], [1.58, 5.22, 38.42], [-6.66, 8.42, 37.28], [-5.49, 12.45, 37.08], [0.88, 3.58, 36.7], [1.59, 9.01, 36.68], [-7.31, 10.6, 36.34], [0.29, 1.27, 36.22], [1.08, 7.24, 34.85], [-6.68, 8.44, 34.76], [3.04, 8.54, 34.37], [0.43, 4.95, 34.37], [0.31, 9.48, 34.09], [-7.46, 10.7, 33.94], [-5.48, 9.16, 32.67], [0.96, 7.34, 32.45], [-7.97, 8.96, 32.08], [-0.62, 0.9, 31.89], [-6.33, 11.24, 31.79], [0.2, 9.66, 31.81], [-1.0, 5.5, 43.86], [-4.25, 8.31, 43.81], [-3.34, 5.26, 43.7], [-1.51, 3.19, 43.53], [-1.67, 7.77, 43.25], [-4.0, 3.05, 43.18], [-3.12, 8.92, 41.74], [-1.04, 5.66, 41.57], [-0.05, 2.74, 41.32], [-3.76, 6.6, 41.31], [-2.83, 3.72, 40.96], [-1.79, 7.91, 40.83], [0.06, 6.41, 39.48], [-3.26, 9.04, 39.34], [-2.34, 6.12, 38.99], [-0.5, 4.12, 39.0], [-0.69, 8.67, 38.61], [-2.8, 3.73, 38.42], [-1.18, 2.44, 37.28], [-0.01, 6.47, 37.08], [-3.49, 2.09, 36.7], [-2.79, 7.53, 36.71], [-1.83, 4.61, 36.36], [-0.8, 8.75, 36.22], [-3.32, 5.76, 34.93], [-1.19, 2.45, 34.74], [-1.33, 7.06, 34.4], [-3.95, 3.45, 34.37], [-4.07, 8.05, 34.21], [-1.99, 4.74, 33.97], [-0.08, 3.16, 32.66], [-3.46, 5.96, 32.59], [-2.49, 2.98, 32.05], [-1.79, 8.36, 31.94], [-0.89, 5.33, 31.81], [-4.17, 8.18, 31.95]], "relaxed_positions_A": [[-4.94, 6.38, 6.54], [-6.58, 4.92, 6.54], [-4.94, 7.16, 8.63], [-6.58, 8.62, 8.63], [-6.57, 6.34, 11.85], [-4.93, 4.87, 11.85], [-6.57, 7.11, 13.96], [-4.93, 8.58, 13.96], [-4.93, 6.34, 17.18], [-6.57, 4.87, 17.18], [-4.93, 7.11, 19.29], [-6.57, 8.58, 19.29], [-6.57, 6.34, 22.51], [-4.93, 4.87, 22.51], [-6.57, 7.11, 24.62], [-4.93, 8.58, 24.62], [-4.91, 6.46, 27.93], [-6.6, 5.09, 27.96], [-4.97, 7.42, 30.03], [-6.66, 8.79, 29.89], [-4.94, 10.86, 6.54], [-6.58, 9.4, 6.54], [-4.94, 11.64, 8.63], [-6.58, 13.1, 8.63], [-6.57, 10.82, 11.85], [-4.93, 9.35, 11.85], [-6.57, 11.6, 13.96], [-8.22, 4.1, 13.96], [-4.93, 10.82, 17.18], [-6.57, 9.35, 17.18], [-4.93, 11.6, 19.29], [-6.57, 13.06, 19.29], [-6.57, 10.82, 22.51], [-4.93, 9.35, 22.51], [-6.57, 11.6, 24.62], [-8.22, 4.1, 24.62], [-4.95, 10.75, 27.68], [-6.73, 9.45, 27.73], [-4.72, 11.39, 29.79], [-8.87, 4.42, 30.23], [-1.65, 6.38, 6.54], [-3.3, 4.92, 6.54], [-1.65, 7.16, 8.63], [-3.3, 8.62, 8.63], [-3.29, 6.34, 11.85], [-1.64, 4.87, 11.85], [-3.29, 7.11, 13.96], [-1.64, 8.58, 13.96], [-1.64, 6.34, 17.18], [-3.29, 4.87, 17.18], [-1.64, 7.11, 19.29], [-3.29, 8.58, 19.29], [-3.29, 6.34, 22.51], [-1.64, 4.87, 22.51], [-3.29, 7.11, 24.62], [-1.64, 8.58, 24.62], [-1.65, 6.39, 27.96], [-3.3, 4.97, 28.31], [-1.03, 6.88, 30.07], [-3.29, 8.74, 30.1], [-1.65, 10.86, 6.54], [-3.3, 9.4, 6.54], [-4.94, 2.67, 8.63], [-6.58, 4.14, 8.63], [-3.29, 10.82, 11.85], [-1.64, 9.35, 11.85], [-3.29, 11.6, 13.96], [-4.93, 4.1, 13.96], [-1.64, 10.82, 17.18], [-3.29, 9.35, 17.18], [-4.93, 2.63, 19.29], [-6.57, 4.1, 19.29], [-3.29, 10.82, 22.51], [-1.64, 9.35, 22.51], [-3.29, 11.6, 24.62], [-4.93, 4.1, 24.62], [-1.76, 10.86, 27.96], [-3.27, 9.27, 27.8], [-5.8, 2.6, 29.95], [-6.74, 5.16, 30.39], [-8.23, 6.38, 6.54], [-0.01, 0.44, 6.54], [-8.23, 7.16, 8.63], [-0.01, 4.14, 8.63], [0.0, 1.85, 11.85], [-8.22, 4.87, 11.85], [0.0, 2.63, 13.96], [-8.22, 8.58, 13.96], [-8.22, 6.34, 17.18], [0.0, 0.39, 17.18], [-8.22, 7.11, 19.29], [0.0, 4.1, 19.29], [0.0, 1.85, 22.51], [-8.22, 4.87, 22.51], [0.0, 2.63, 24.62], [-8.22, 8.58, 24.62], [-8.25, 6.4, 27.47], [0.14, 0.34, 27.66], [-8.19, 7.18, 29.98], [-0.07, 4.07, 29.85], [1.64, 6.38, 6.54], [-0.01, 4.92, 6.54], [1.64, 7.16, 8.63], [-0.01, 8.62, 8.63], [0.0, 6.34, 11.85], [1.64, 4.87, 11.85], [0.0, 7.11, 13.96], [1.64, 8.58, 13.96], [1.64, 6.34, 17.18], [0.0, 4.87, 17.18], [1.64, 7.11, 19.29], [0.0, 8.58, 19.29], [0.0, 6.34, 22.51], [1.64, 4.87, 22.51], [0.0, 7.11, 24.62], [1.64, 8.58, 24.62], [1.5, 6.42, 27.96], [-0.07, 4.86, 27.76], [1.97, 7.36, 30.04], [0.25, 8.65, 30.17], [-1.65, 1.89, 6.54], [-0.01, 9.4, 6.54], [-1.65, 2.67, 8.63], [-3.3, 4.14, 8.63], [-3.29, 1.85, 11.85], [1.64, 9.35, 11.85], [-3.29, 2.63, 13.96], [-1.64, 4.1, 13.96], [-1.64, 1.85, 17.18], [0.0, 9.35, 17.18], [-1.64, 2.63, 19.29], [-3.29, 4.1, 19.29], [-3.29, 1.85, 22.51], [1.64, 9.35, 22.51], [-3.29, 2.63, 24.62], [-1.64, 4.1, 24.62], [-1.55, 1.74, 27.89], [-0.05, 9.42, 28.04], [-1.29, 2.25, 30.03], [-3.13, 4.71, 30.55], [-5.34, 3.96, 43.97], [-8.59, 6.78, 43.91], [-7.68, 3.72, 43.8], [-2.57, 10.62, 43.64], [-6.01, 6.24, 43.35], [-5.05, 10.49, 43.28], [-7.46, 7.39, 41.84], [-5.38, 4.13, 41.67], [-1.1, 10.18, 41.42], [-8.11, 5.07, 41.41], [-3.88, 11.15, 41.06], [-6.13, 6.37, 40.93], [-4.28, 4.88, 39.58], [-7.6, 7.51, 39.44], [-6.69, 4.58, 39.1], [-4.84, 2.58, 39.1], [-5.03, 7.14, 38.71], [-3.86, 11.16, 38.52], [-2.24, 9.88, 37.38], [-4.35, 4.94, 37.18], [-4.55, 9.51, 36.81], [-7.12, 5.99, 36.81], [-6.17, 3.07, 36.43], [-5.1, 7.17, 36.31], [-7.68, 4.26, 35.03], [-2.21, 9.88, 34.85], [-5.67, 5.48, 34.53], [-4.97, 10.91, 34.45], [-8.42, 6.49, 34.21], [-6.25, 3.16, 34.01], [-1.11, 10.6, 32.69], [-7.75, 4.35, 32.63], [-3.53, 10.4, 31.99], [-6.09, 6.84, 32.18], [-5.15, 3.85, 31.91], [-8.54, 6.68, 31.93], [-6.44, 11.44, 43.97], [0.17, 9.77, 43.91], [1.09, 6.71, 43.8], [-6.95, 9.13, 43.64], [-0.54, 0.26, 43.35], [0.43, 4.51, 43.28], [-1.98, 1.41, 41.84], [-6.48, 11.6, 41.67], [-5.49, 8.68, 41.42], [0.66, 8.06, 41.41], [1.6, 5.17, 41.06], [-0.65, 0.4, 40.93], [-5.38, 12.35, 39.58], [-2.12, 1.53, 39.44], [2.08, 7.57, 39.1], [-5.94, 10.06, 39.1], [0.45, 1.16, 38.71], [1.62, 5.19, 38.52], [-6.62, 8.38, 37.38], [-5.45, 12.41, 37.18], [0.93, 3.53, 36.8], [1.66, 8.97, 36.78], [-7.27, 10.55, 36.42], [0.39, 1.18, 36.29], [1.09, 7.22, 34.98], [-6.61, 8.39, 34.87], [3.1, 8.47, 34.48], [0.49, 4.9, 34.46], [0.35, 9.45, 34.16], [-7.37, 10.62, 33.99], [-5.49, 9.13, 32.8], [1.01, 7.28, 32.58], [-7.93, 8.91, 32.13], [-0.58, 0.87, 32.0], [-6.25, 11.24, 31.82], [0.27, 9.57, 31.85], [-0.96, 5.46, 43.97], [-4.21, 8.27, 43.91], [-3.29, 5.22, 43.8], [-1.47, 3.15, 43.64], [-1.63, 7.73, 43.35], [-3.95, 3.01, 43.28], [-3.08, 8.88, 41.84], [-1.0, 5.62, 41.67], [-0.01, 2.7, 41.42], [-3.72, 6.56, 41.41], [-2.79, 3.68, 41.06], [-1.74, 7.87, 40.93], [0.1, 6.38, 39.58], [-3.22, 9.0, 39.44], [-2.3, 6.08, 39.1], [-0.46, 4.08, 39.1], [-0.65, 8.63, 38.71], [-2.76, 3.69, 38.52], [-1.14, 2.4, 37.38], [0.03, 6.43, 37.18], [-3.45, 2.02, 36.8], [-2.72, 7.48, 36.8], [-1.79, 4.56, 36.44], [-0.69, 8.65, 36.28], [-3.28, 5.73, 35.04], [-1.13, 2.38, 34.87], [-1.28, 6.98, 34.5], [-3.88, 3.4, 34.49], [-4.03, 8.0, 34.27], [-1.91, 4.66, 34.04], [-0.05, 3.13, 32.79], [-3.41, 5.89, 32.67], [-2.45, 2.92, 32.13], [-1.74, 8.3, 32.05], [-0.84, 5.28, 31.87], [-4.14, 8.1, 32.03]], "largest_force_eV_per_A": 0.046}, "notes_on_the_results": {"warnings": ["r²SCAN all but closes P's gap, so its edges are less sure.", "The Fermi level has reached r²SCAN's own valence band, whose carriers hold it back, so the barriers are less sure. The edges are read just behind the relaxed atoms.", "The crystals have begun to react or mix, and the values include that. These atoms have lost at least half of their shortest bonds to their own crystal, and are bonded to the other: 1 P of P (from P to Ta)."]}, "run_times": ["structure search with the learned potential PET-MAD and D3 (248 atoms): 724 s on 16 vCPUs (Intel Xeon).", "r²SCAN+rVV10 potentials and edges of a bulk crystal in our DFT code (4 atoms): 6 s on 16 vCPUs (AMD EPYC).", "HSE06 band edges of a bulk crystal in our DFT code (4 atoms): 7 s on 16 vCPUs (AMD EPYC).", "r²SCAN+rVV10 relaxation of a slab in our DFT code, 4 runs (108 to 248 atoms): 164 to 2,268 s each on 16 vCPUs (Intel Xeon).", "r²SCAN+rVV10 single point of a slab in our DFT code (248 atoms): 285 s on 60 vCPUs (AMD EPYC).", "r²SCAN+rVV10 single point of a slab in our DFT code, 2 runs (108 to 140 atoms): 110 to 297 s each on 16 vCPUs (Intel Xeon)."]}